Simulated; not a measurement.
{"material": "Pm-3m KZnF₃(100) on P4/nmm PbClF(001)", "family": "junctions of semiconductors and insulators", "design": {"substrate": "PbClF", "film": "KZnF3", "fit": 1}, "method": "One abrupt interface between two stoichiometric slabs in vacuum, at 0 K, with the film strained to the substrate. Indices are on the axes of each space group's standard setting. Each crystal was relaxed beforehand in r²SCAN+rVV10 in VASP. The learned potential PET-MAD ranked its faces and endings, and with D3 chose the arrangement, and but for magnetic metals and some other magnets set the film's thinning and inner displacements and each slab's far face, which DFT holds as they are. r²SCAN+rVV10 in our DFT code (PAW, 480 eV, dipole correction) relaxed up to 6 Å on each side of the interface, and the same atoms of each slab alone, for up to three pairs of endings. The values are those of the pair with the highest work of separation less the cost of its two cuts, which is the potential's. Band edges are those of the unstrained bulk crystals in HSE06, plus any spin–orbit shift, lined up by the atoms' potentials in each slab's middle, and followed to the interface along any field there. The spin–orbit shifts of PbClF are HSE06's own, on that build. They're how far the whole zone's edges move, against the mean potential, when the coupling is turned on. The spin–orbit shifts of KZnF₃ are from r²SCAN in VASP.", "check_against_measurements": {"summary": "The valence offsets were compared with published measurements on 103 pairs, whatever face was measured, and the conduction offsets on 40, many of them derived from measured gaps. They were 0.91 and 0.93 eV off (root mean square). Half of the valence offsets were within 0.38 eV, but 19 missed by over 1 eV, and the worst by 3.9 eV. Sorted afterwards, those with a face that is said to be made neutral by a partly filled plane, or with a warning of a field, did no better than predicting no change, and those with a gap of over 6 eV were about 1.2 eV off. The work and the dipole are unchecked. About a fifth of the library was added after this comparison: most of its magnets, ordered alloys and semimetals, every crystal of over 24 atoms, and those with Pr, Nd or a noble gas.", "properties": {"valence offset": {"bar": "missed, with a mean error in a change of 0.92 eV, against a bar of 0.35 and 1.76 for predicting no change", "least_change_taken_as_resolved": "0.95 eV"}, "conduction offset": {"bar": "missed, with a mean error in a change of 0.70 eV, against a bar of 0.35 and 1.42 for predicting no change", "least_change_taken_as_resolved": "0.95 eV"}}}, "warnings": ["Nothing tests how far the two crystals would react in time, or whether this interface could be grown. Other faces, endings or oxygen contents can give very different values."], "caution": "Some of these results are doubtful; see the notes after them.", "substrate": {"formula": "PbClF", "space_group": "P4/nmm", "lattice_lengths_A": [4.088, 4.088, 7.194], "face": "(001)", "cells_in_the_ending": 1, "outer_planes_before_relaxing": "Cl, Pb at 1.0 Å, F₂ at 2.5 Å", "on_the_relaxed_bare_face": "each element's outermost atom lies at a depth of 0.0 Å for Cl, 1.1 Å for Pb and 2.6 Å for F", "hse06_gap_eV": 4.19, "r2scan_rvv10_gap_without_spin_orbit_coupling_eV": 3.88, "spin_orbit_coupling_included": true, "bare_ionisation_energy_eV": 8.15, "bare_electron_affinity_eV": 3.96}, "film": {"formula": "KZnF3", "space_group": "Pm-3m", "lattice_lengths_A": [4.034, 4.034, 4.034], "face": "(100)", "cells_in_the_ending": 1, "outer_planes_before_relaxing": "ZnF₂, KF at 2.0 Å", "on_the_relaxed_bare_face": "each element's outermost atom lies at a depth of 0.0 Å for F, 0.1 Å for Zn and 2.0 Å for K", "note": "The lattice lengths are the unstrained crystal's, and the bare levels the strained film's.", "hse06_gap_eV": 6.38, "r2scan_rvv10_gap_without_spin_orbit_coupling_eV": 4.61, "spin_orbit_coupling_included": true, "bare_ionisation_energy_eV": 8.44, "bare_electron_affinity_eV": 2.07}, "fit": "1 cell of KZnF₃(100) on 1 of PbClF(001), with [001] along [100], in 16.7 Å² and 43 atoms; the film is strained by +1.3% and +1.3% in the plane and −0.7% along its normal", "values": {"valence_offset_eV": 0.53, "conduction_offset_eV": 2.72, "work_of_separation_J_per_m2": 0.62, "shortest_distance_across_A": 2.48, "interface_dipole_eV": 0.82, "alignment": "staggered (type II), with the lower conduction edge in PbClF and the higher valence edge in KZnF₃"}, "standard_errors": {}, "definitions": {"valence_offset_eV": "The film's valence edge less the substrate's.", "conduction_offset_eV": "The film's conduction edge less the substrate's.", "work_of_separation_J_per_m2": "The energy to part the interface into two relaxed slabs, with the film still strained.", "shortest_distance_across_A": "The shortest distance between an atom of the substrate and one of the film.", "interface_dipole_eV": "How far joining raises the film's levels against the substrate's, from where a common vacuum level puts them."}, "search": ["the learned potential PET-MAD, with D3's dispersion, relaxed 32 placings of 2 pairs of endings, and has a work of separation of 0.56 J/m² for this one", "PbClF ends, before relaxing and in one cell of its face, in Cl, Pb at 1.0 Å, F₂ at 2.5 Å", "KZnF₃ ends, before relaxing and in one cell of its face, in ZnF₂, KF at 2.0 Å"], "other_endings": ["in the same DFT with KZnF₃ ending in KF, ZnF₂ at 2.0 Å, which ranks 0.32 J/m² behind: valence offset +0.69 eV, conduction offset +2.87 eV, dipole −0.43 eV and work of separation 0.30 J/m², with a bare ionisation energy of 7.04 eV for KZnF₃ and K–Cl nearest across (its joined cell's furthest atom, of K, moved 0.29 Å)"], "bonding": "shortest distance across 2.48 Å (Zn–Cl, the film's atom first); contacts within 1.17 times their covalent radii and 0.7 Å of both atoms' shortest: Zn–Cl 6.0 per nm² at 2.48 Å", "structure": {"cell_A": [[4.088, 0.0, 0.0], [0.0, 4.088, 0.0], [0.0, 0.0, 53.76]], "symbols": "Cl Pb F F Pb Cl Cl Pb F F Pb Cl Cl Pb F F Pb Cl K F Zn F F K F Zn F F K F Zn F F K F Zn F F K F Zn F F", "substrate_atoms": 18, "positions_from_the_learned_potential_A": [[2.05, 0.0, 6.95], [4.08, 2.04, 8.03], [0.0, 0.01, 9.53], [2.05, 2.05, 9.53], [2.04, 0.0, 11.01], [0.0, 2.04, 12.08], [2.04, 0.0, 14.22], [0.0, 2.04, 15.26], [0.0, 0.0, 16.75], [2.04, 2.04, 16.75], [2.04, 0.0, 18.23], [0.0, 2.04, 19.27], [2.04, 0.0, 21.41], [4.08, 2.04, 22.46], [4.09, 4.08, 23.96], [2.04, 2.04, 23.96], [2.04, 4.08, 25.45], [4.08, 2.04, 26.37], [2.03, 4.07, 46.62], [4.07, 2.02, 46.81], [4.07, 2.02, 44.84], [4.07, 4.07, 44.79], [2.03, 2.02, 44.79], [2.03, 4.06, 42.79], [4.08, 2.02, 42.83], [4.08, 2.02, 40.83], [4.08, 4.07, 40.83], [2.03, 2.02, 40.83], [2.03, 4.07, 38.83], [4.08, 2.02, 38.83], [4.08, 2.02, 36.83], [4.08, 4.07, 36.83], [2.03, 2.02, 36.83], [2.03, 4.07, 34.82], [4.08, 2.02, 34.82], [4.07, 2.03, 32.83], [4.08, 4.07, 32.83], [2.03, 2.03, 32.83], [2.02, 4.07, 30.77], [4.08, 2.03, 30.84], [4.07, 2.03, 28.86], [4.07, 4.08, 28.81], [2.03, 2.03, 28.81]], "relaxed_positions_A": [[2.05, 0.0, 6.95], [4.08, 2.04, 8.03], [0.0, 0.01, 9.53], [2.05, 2.05, 9.53], [2.04, 0.0, 11.01], [0.0, 2.04, 12.08], [2.04, 0.0, 14.22], [0.0, 2.04, 15.26], [0.0, 0.0, 16.75], [2.04, 2.04, 16.75], [2.04, 0.0, 18.23], [0.0, 2.04, 19.27], [2.04, 0.0, 21.41], [4.08, 2.04, 22.47], [4.08, 4.08, 23.96], [2.04, 2.04, 23.95], [2.04, 4.08, 25.45], [4.08, 2.04, 26.35], [2.03, 4.07, 46.59], [4.07, 2.03, 46.78], [4.07, 2.03, 44.81], [4.07, 4.07, 44.75], [2.03, 2.03, 44.75], [2.03, 4.07, 42.75], [4.07, 2.03, 42.79], [4.08, 2.03, 40.79], [4.08, 4.07, 40.79], [2.03, 2.03, 40.79], [2.03, 4.07, 38.79], [4.08, 2.03, 38.79], [4.08, 2.03, 36.79], [4.08, 4.07, 36.79], [2.03, 2.03, 36.79], [2.03, 4.07, 34.79], [4.08, 2.03, 34.79], [4.08, 2.03, 32.8], [4.08, 4.07, 32.79], [2.03, 2.03, 32.79], [2.03, 4.07, 30.75], [4.08, 2.03, 30.8], [4.08, 2.03, 28.83], [4.08, 4.07, 28.78], [2.03, 2.03, 28.78]], "largest_force_eV_per_A": 0.049}, "notes_on_the_results": {"warnings": ["The comparison with measurements had no search of the whole zone, and took every spin–orbit shift from r²SCAN, so it doesn't test how the edges of PbClF are found here."]}, "run_times": ["structure search with the learned potential PET-MAD and D3 (43 atoms): 139 s on 16 vCPUs (AMD EPYC).", "r²SCAN+rVV10 potentials and edges of a bulk crystal in our DFT code, 2 runs (5 to 6 atoms): 6 s each on 16 vCPUs (AMD EPYC).", "HSE06 band edges of a bulk crystal in our DFT code, 2 runs (5 to 6 atoms): 7 s each on 16 vCPUs (AMD EPYC).", "r²SCAN+rVV10 relaxation of a slab in our DFT code, 5 runs (18 to 43 atoms): 18 to 73 s each on 16 vCPUs (AMD EPYC, Intel Xeon).", "r²SCAN+rVV10 single point of a slab in our DFT code, 5 runs (18 to 43 atoms): 9 to 77 s each on 16 vCPUs (AMD EPYC, Intel Xeon).", "HSE06 band edges of PbClF, at listed points and over the zone, in our DFT code (6 atoms): 9 s on 16 vCPUs (AMD EPYC).", "HSE06 band edges of PbClF over the zone, without and with spin–orbit coupling, each started from r²SCAN, in our DFT code (6 atoms): 44 s on 16 vCPUs (Intel Xeon).", "HSE06 band edges of KZnF₃, at listed points and over the zone, in our DFT code (5 atoms): 7 s on 16 vCPUs (AMD EPYC)."]}